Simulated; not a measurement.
{"property": "segregation of a dopant, solute or vacancy to a planar fault", "host": "Ge", "host_structure": "diamond-cubic", "fault": "extrinsic stacking fault on (1 1 1)", "guest": "N on a site of Ge, at a charge of +1", "series": ["Guests on sites of Ge at the extrinsic stacking fault on (1 1 1) in diamond-cubic Ge"], "definition": "A segregation energy is that of the cell with the guest at a site, less that with it at the reference, 11.1 Å from the fault's middle. A negative one means that the fault binds the guest. The cell has a uniform background of opposite charge, and no free carriers. The record is for this charge alone, which needn't be the stable one.", "method": "r²SCAN in VASP 6.6.1, with plane waves and PAW, in a fixed periodic cell of 168 sites, in which the faults lie 23 Å apart and the guest 13.9 Å from its images. The learned potential PET-MAD, which knows no charge, relaxed 24 starts, with the guest or its neighbours pushed off each site. r²SCAN relaxed every atom, from each ideal site, shaken and without symmetry. It took the PAW files Ge and N, and our own optimiser moved the atoms. Any Bader charges are critic2's, on VASP's grid, and any moments are within the PAW spheres. The plane waves had a cutoff of 500 eV, with Gaussian smearing of 0.01 eV, and energies are taken to zero width. The k-mesh was 2×2×1, shifted off Γ. Each final structure was run with and without spin, unless it had closed shells and a gap of over 0.4 eV, and the lower state kept. HSE06 and PBEsol repeated the main sites as single points on r²SCAN's structures, at 500 and 500 eV. The structures were scaled by 1.004 for PBEsol, which brings the pure host to that functional's own volume. HSE06 began from r²SCAN's spin, at the one k-point (¼, ¼, ¼) and with a coarser grid for the orbitals, and its energies add r²SCAN's change from those to its own mesh and grid. There is no spin–orbit coupling, and no vibration or temperature. Neighbours are listed out to 3.00 Å, or to 1.22 times the nearest one's distance if that is more. The clean fault's and the perfect crystal's values are from smaller cells, with their own meshes and cutoffs. VASP's warning BRMIX is harmless where it comes from starting a charged cell with neutral atoms' densities.", "known_errors": "No segregation energy has been checked against a measurement. Wider or longer cells moved ten guests' energies by 0.003 eV (3%) on average, and at most by 0.019. A search with about three times the starts, and harder shakes, changed one of 32 cases drawn at random by over 0.01 eV: an interstitial H, by 0.08. None of those guests had a lone pair. Any checks and tests that are quoted were made in another program, our DFT code, on like cells. On 33 cases in semiconductors, the two programs' segregation energies differed on average by 0.005 eV (2%) in r²SCAN and 0.004 (2%) in HSE06, and at most by 0.04 of 1.5 eV.", "segregation_energy_on_the_site_nearest_the_fault's_middle_eV": {"r2SCAN": -0.001, "HSE06": -0.012, "PBEsol": -0.002}, "agreement": "A method is within 0.01 of zero, so the sign is unsure. They span 0.011, or 220% of their mean size.", "lowest_site_near_the_fault": {"height_ang": -5.35, "segregation_energy_eV": {"r2SCAN": -0.024, "HSE06": -0.027, "PBEsol": -0.025}}, "sites": [{"height_ang": -1.23, "segregation_energy_eV": {"r2SCAN": -0.001, "HSE06": -0.012, "PBEsol": -0.002}, "r2SCAN": {"without_the_guest": {"stacking": "cubic", "neighbours_ang": "4 Ge at 2.459"}, "neighbours_ang": "2 Ge at 2.131, 2 Ge at 2.136", "move_off_the_site_ang": 0.0, "bader_charge_e": -1.3, "gap_on_a_mesh_that_misses_the_band_edges_eV": 0.3}}, {"height_ang": -2.05, "segregation_energy_eV": {"r2SCAN": -0.014, "HSE06": -0.028, "PBEsol": -0.03}, "r2SCAN": {"without_the_guest": {"stacking": "hexagonal", "neighbours_ang": "3 Ge at 2.460, 1 Ge at 2.480"}, "neighbours_ang": "3 Ge at 2.128, 1 Ge at 2.176", "move_off_the_site_ang": 0.03, "bader_charge_e": -1.3, "gap_on_a_mesh_that_misses_the_band_edges_eV": 0.34}}, {"height_ang": -4.53, "segregation_energy_eV": {"r2SCAN": -0.003}, "r2SCAN": {"without_the_guest": {"stacking": "hexagonal", "neighbours_ang": "3 Ge at 2.460, 1 Ge at 2.480"}, "neighbours_ang": "3 Ge at 2.128, 1 Ge at 2.174", "move_off_the_site_ang": 0.02, "bader_charge_e": -1.3, "gap_on_a_mesh_that_misses_the_band_edges_eV": 0.3}}, {"height_ang": -5.35, "segregation_energy_eV": {"r2SCAN": -0.024, "HSE06": -0.027, "PBEsol": -0.025}, "r2SCAN": {"without_the_guest": {"stacking": "cubic", "neighbours_ang": "4 Ge at 2.460"}, "neighbours_ang": "3 Ge at 2.134, 1 Ge at 2.136", "move_off_the_site_ang": 0.01, "bader_charge_e": -1.3, "gap_on_a_mesh_that_misses_the_band_edges_eV": 0.27}}, {"height_ang": -8.63, "segregation_energy_eV": {"r2SCAN": -0.005}, "r2SCAN": {"without_the_guest": {"stacking": "cubic", "neighbours_ang": "4 Ge at 2.460"}, "neighbours_ang": "3 Ge at 2.137, 1 Ge at 2.140", "move_off_the_site_ang": 0.01, "bader_charge_e": -1.3, "gap_on_a_mesh_that_misses_the_band_edges_eV": 0.26}}, {"height_ang": -11.09, "role": "the reference", "stands_at_eV": 0.0, "r2SCAN": {"without_the_guest": {"stacking": "cubic", "neighbours_ang": "4 Ge at 2.460"}, "neighbours_ang": "2 Ge at 2.135, 2 Ge at 2.140", "move_off_the_site_ang": 0.0, "bader_charge_e": -1.3, "gap_on_a_mesh_that_misses_the_band_edges_eV": 0.26}}], "clean_fault_r2SCAN": {"energy_mJ_per_m2": 71.8, "expansion_along_the_normal_ang": 0.043, "volume_for_each_site_ang3": 22.95}, "perfect_crystal_r2SCAN": {"space_group": "Fd-3m (227)", "unstrained_cell_to_which_the_indices_refer": {"a_ang": 5.68, "b_ang": 5.68, "c_ang": 5.68, "alpha": 90.0, "beta": 90.0, "gamma": 90.0}, "bulk_modulus_at_fixed_shape_and_sites_GPa": 73, "unstrained_gap_on_its_own_denser_mesh_eV": 0.37}, "structures_r2SCAN": {"about": "The atoms are those nearest the guest, in Å from it, with z along the fault's normal.", "cell_ang": [[12.049, -6.957, 0.0], [0.0, 13.913, 0.0], [0.0, 0.0, 22.998]], "at_a_height_of_-1.23_ang": ["N 0.000 0.000 0.000", "Ge -1.737 -1.003 -0.719", "Ge 0.003 0.003 2.133", "Ge 1.744 -1.003 -0.719", "Ge 0.003 2.012 -0.719", "Ge 0.002 -2.286 3.178", "Ge -1.980 1.147 3.178", "Ge 1.986 1.148 3.178", "Ge -1.932 -3.414 0.018", "Ge -3.923 0.035 0.018", "Ge 1.937 -3.414 0.018", "Ge -1.988 3.386 0.018", "Ge 1.993 3.384 0.018", "Ge 3.926 0.035 0.018", "Ge -1.936 -1.118 -3.249", "Ge 0.003 2.242 -3.249", "Ge 1.943 -1.118 -3.250", "Ge 0.003 0.002 -4.214"], "at_the_reference": ["N 0.000 0.000 0.000", "Ge -0.001 0.001 2.134", "Ge -1.744 1.006 -0.717", "Ge 1.747 1.009 -0.716", "Ge -0.001 -2.017 -0.716", "Ge -1.985 -1.143 3.179", "Ge 1.983 -1.143 3.180", "Ge 0.000 2.291 3.180", "Ge -1.934 1.118 -3.223", "Ge 1.941 1.118 -3.221", "Ge 0.003 -2.237 -3.222", "Ge -1.936 3.416 0.016", "Ge -3.926 -0.030 0.017", "Ge 3.928 -0.029 0.017", "Ge -1.991 -3.386 0.017", "Ge 1.991 -3.386 0.016", "Ge 1.939 3.417 0.017"]}, "run_times": ["r²SCAN relaxation of the perfect crystal, in VASP (2 atoms): 169 s on 16 vCPUs (AMD EPYC).", "r²SCAN relaxation of a fault, with single points of it and of the perfect crystal, in VASP (14 atoms): 325 s on 32 vCPUs (AMD EPYC).", "a search of a guest's sites and forms on the learned potential PET-MAD (168 atoms): 58 s on 16 vCPUs (Intel Xeon).", "r²SCAN runs of the wide cell without a guest, in VASP, 2 runs (168 atoms): 704 to 1,621 s each on 32 vCPUs (AMD EPYC).", "r²SCAN relaxation and single point of a guest at one site, in VASP, 6 runs (168 atoms): 4,495 to 6,413 s each on 32 vCPUs (AMD EPYC).", "HSE06 single points on r²SCAN's structures, in VASP, 4 runs (168 atoms): 2,600 to 3,200 s each on 32 vCPUs (AMD EPYC).", "PBEsol search for the perfect crystal's volume, in VASP (2 atoms): 15 s on 16 vCPUs (AMD EPYC).", "PBEsol single points on r²SCAN's structures, in VASP, 4 runs (168 atoms): 1,422 to 1,733 s each on 32 vCPUs (AMD EPYC)."]}